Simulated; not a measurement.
{"material": "R-3m Sr₃V₂O₈(01-15) on Fd-3m C(100)", "family": "junctions of semiconductors and insulators", "design": {"substrate": "C", "film": "Sr3V2O8", "fit": 1}, "method": "One abrupt interface between two stoichiometric slabs in vacuum, at 0 K, with the film strained to the substrate. Indices are on the axes of each space group's standard setting. Each crystal was relaxed beforehand in r²SCAN+rVV10 in VASP. The learned potential PET-MAD ranked its faces and endings, and with D3 chose the arrangement, and but for magnetic metals and some other magnets set the film's thinning and inner displacements and each slab's far face, which DFT holds as they are. r²SCAN+rVV10 in our DFT code (PAW, 480 eV, dipole correction) relaxed up to 6 Å on each side of the interface, and the same atoms of each slab alone, for up to three pairs of endings. The values are those of the pair with the highest work of separation less the cost of its two cuts, which is the potential's less what the bare slabs gain in DFT. A further search with PET-MAD and D3 then tried the film's other turns and mirror images, with the endings that had ranked first. The best placing of each was relaxed in the same way. They're ranked against single points of the first search's leading pair on that build. Another orientation is ranked by its joined cell's energy, as far as that holds with and without the change in the bare film's. A lead of under 0.05 J/m² counts as a tie, or under 0.2 where a cell has rearranged. Band edges are those of the unstrained bulk crystals in HSE06, plus any spin–orbit shift, lined up by the atoms' potentials in each slab's middle, and followed to the interface along any field there. The spin–orbit shifts of Sr₃V₂O₈ are from r²SCAN in VASP.", "check_against_measurements": {"summary": "The valence offsets were compared with published measurements on 103 pairs, whatever face was measured, and the conduction offsets on 40, many of them derived from measured gaps. They were 0.91 and 0.93 eV off (root mean square). Half of the valence offsets were within 0.38 eV, but 19 missed by over 1 eV, and the worst by 3.9 eV. Sorted afterwards, those with a face that is said to be made neutral by a partly filled plane, or with a warning of a field, did no better than predicting no change, and those with a gap of over 6 eV were about 1.2 eV off. The work and the dipole are unchecked. About a fifth of the library was added after this comparison: most of its magnets, ordered alloys and semimetals, every crystal of over 24 atoms, and those with Pr, Nd or a noble gas.", "properties": {"valence offset": {"bar": "missed, with a mean error in a change of 0.92 eV, against a bar of 0.35 and 1.76 for predicting no change", "least_change_taken_as_resolved": "0.95 eV"}, "conduction offset": {"bar": "missed, with a mean error in a change of 0.70 eV, against a bar of 0.35 and 1.42 for predicting no change", "least_change_taken_as_resolved": "0.95 eV"}}}, "known_limit": "Our DFT code often warns that a k-mesh, which is shifted off Γ, lacks the crystal's symmetry. For 107 bulk crystals with that warning, the HSE06 gaps were within 0.1 eV of VASP's. Its effect on the slabs is untested.", "warnings": ["Nothing tests how far the two crystals would react in time, or whether this interface could be grown. Other faces, endings or oxygen contents can give very different values."], "caution": "Some of these results are doubtful; see the notes after them.", "substrate": {"formula": "C", "space_group": "Fd-3m", "lattice_lengths_A": [3.559, 3.559, 3.559], "face": "(100)", "cells_in_the_ending": 1, "outer_planes_before_relaxing": "C, C at 0.9 Å, C at 1.8 Å, C at 2.7 Å", "hse06_gap_eV": 5.3, "r2scan_rvv10_gap_without_spin_orbit_coupling_eV": 4.33, "spin_orbit_coupling_included": false, "bare_ionisation_energy_eV": null, "bare_electron_affinity_eV": null}, "film": {"formula": "Sr3V2O8", "space_group": "R-3m", "lattice_lengths_A": [5.579, 5.579, 20.135], "face": "(01-15)", "cells_in_the_ending": 1, "outer_planes_before_relaxing": "O₃, O at 0.7 Å, Sr₃V₂ at 1.2 Å, O at 1.7 Å", "on_the_relaxed_bare_face": "each element's outermost atom lies at a depth of 0.0 Å for O, 1.1 Å for V and 1.1 Å for Sr", "note": "The lattice lengths are the unstrained crystal's, and the bare levels the strained film's.", "hse06_gap_eV": 5.23, "r2scan_rvv10_gap_without_spin_orbit_coupling_eV": 4.06, "spin_orbit_coupling_included": true, "bare_ionisation_energy_eV": null, "bare_electron_affinity_eV": null}, "fit": "1 cell of Sr₃V₂O₈(01-15) on 9 of C(100), with [2-1-10] along [013], in 57.0 Å² and 240 atoms; the film is strained by +2.2% and −4.6% in the plane and +1.5% along its normal", "values": {"valence_offset_eV": null, "conduction_offset_eV": null, "work_of_separation_J_per_m2": null, "shortest_distance_across_A": 1.39, "interface_dipole_eV": null, "alignment": null}, "standard_errors": {}, "definitions": {"valence_offset_eV": "The film's valence edge less the substrate's.", "conduction_offset_eV": "The film's conduction edge less the substrate's.", "work_of_separation_J_per_m2": "The energy to part the interface into two relaxed slabs, with the film still strained.", "shortest_distance_across_A": "The shortest distance between an atom of the substrate and one of the film.", "interface_dipole_eV": "How far joining raises the film's levels against the substrate's, from where a common vacuum level puts them."}, "search": ["C ends, before relaxing and in one cell of its face, in C, C at 0.9 Å, C at 1.8 Å, C at 2.7 Å", "Sr₃V₂O₈ ends, before relaxing and in one cell of its face, in O₃, O at 0.7 Å, Sr₃V₂ at 1.2 Å, O at 1.7 Å", "the far face of C, away from the interface, is capped with hydrogen, which the count of atoms includes"], "other_endings": null, "bonding": "shortest distance across 1.39 Å (O–C, the film's atom first); contacts within 1.17 times their covalent radii and 0.7 Å of both atoms' shortest: O–C 5.3 per nm² at 1.39–1.42 Å, V–C 1.8 per nm² at 2.03 Å, Sr–C 7.0 per nm² at 2.65–3.03 Å", "structure": {"cell_A": [[5.033, 2.516, 0.0], [-2.516, 10.066, 0.0], [0.0, 0.0, 48.0]], "symbols": "C C C C C C C C C C C C C C C C H H C C C C C C C C C C C C C C C C H H C C C C C C C C C C C C C C C C H H C C C C C C C C C C C C C C C C H H C C C C C C C C C C C C C C C C H H C C C C C C C C C C C C C C C C H H C C C C C C C C C C C C C C C C H H C C C C C C C C C C C C C C C C H H C C C C C C C C C C C C C C C C H H O O O O V Sr Sr Sr V O O O O O O O O V Sr Sr Sr V O O O O O O O O V Sr Sr Sr V O O O O O O O O V Sr Sr Sr V O O O O O O O O V Sr Sr Sr V O O O O O O O O V Sr Sr Sr V O O O O", "substrate_atoms": 162, "positions_from_the_learned_potential_A": [[0.15, 1.26, 8.23], [5.03, 2.52, 9.07], [-1.26, 10.07, 9.97], [1.26, 1.26, 10.85], [-0.0, 1.26, 11.74], [0.0, 0.0, 12.63], [-1.26, 10.07, 13.52], [1.26, 1.26, 14.41], [0.0, 1.26, 15.3], [0.0, 0.0, 16.18], [-1.26, 10.07, 17.07], [1.26, 1.26, 17.97], [-0.01, 1.28, 18.84], [-0.0, 0.02, 19.67], [-1.37, 10.1, 20.65], [0.75, 1.3, 21.5], [-0.25, 1.26, 7.22], [1.15, 1.26, 7.98], [0.15, 3.78, 8.23], [-0.01, 2.52, 9.07], [1.26, 2.52, 9.97], [1.26, 3.77, 10.85], [-0.0, 3.77, 11.74], [0.0, 2.52, 12.63], [1.26, 2.52, 13.52], [1.26, 3.77, 14.41], [-0.0, 3.77, 15.3], [0.0, 2.52, 16.18], [1.26, 2.52, 17.07], [1.25, 3.77, 17.96], [-0.01, 3.8, 18.87], [-0.02, 2.58, 19.72], [1.19, 2.54, 20.68], [1.27, 3.73, 21.57], [-0.25, 3.78, 7.22], [1.15, 3.77, 7.98], [0.15, 6.29, 8.23], [-0.01, 5.03, 9.07], [1.26, 5.03, 9.97], [1.26, 6.29, 10.85], [-0.0, 6.29, 11.74], [0.0, 5.03, 12.63], [1.26, 5.03, 13.52], [1.26, 6.29, 14.41], [0.0, 6.29, 15.3], [0.0, 5.03, 16.18], [1.26, 5.03, 17.07], [1.25, 6.28, 17.97], [-0.0, 6.3, 18.91], [-0.01, 5.05, 19.83], [1.31, 4.98, 20.72], [1.83, 6.27, 21.34], [-0.25, 6.29, 7.22], [1.15, 6.29, 7.98], [0.15, 8.81, 8.23], [-0.01, 7.55, 9.07], [1.26, 7.55, 9.97], [1.26, 8.81, 10.85], [-0.0, 8.81, 11.74], [-0.0, 7.55, 12.63], [1.26, 7.55, 13.52], [1.26, 8.81, 14.41], [0.0, 8.81, 15.3], [-0.0, 7.55, 16.18], [1.26, 7.55, 17.07], [1.25, 8.8, 17.96], [0.0, 8.81, 18.91], [0.0, 7.55, 19.84], [1.34, 7.54, 20.66], [1.82, 8.81, 21.3], [-0.25, 8.81, 7.22], [1.15, 8.8, 7.98], [0.15, 11.32, 8.23], [-0.01, 10.07, 9.07], [1.26, 10.07, 9.97], [1.26, 11.32, 10.85], [-0.0, 11.32, 11.74], [0.0, 10.07, 12.63], [1.26, 10.07, 13.52], [1.26, 11.32, 14.41], [0.0, 11.32, 15.3], [0.0, 10.07, 16.18], [1.26, 10.07, 17.07], [1.25, 11.33, 17.96], [-0.01, 11.32, 18.9], [-0.01, 10.07, 19.83], [1.35, 10.07, 20.62], [1.7, 11.3, 21.45], [2.27, 1.26, 7.22], [1.15, 11.32, 7.98], [2.66, 3.78, 8.23], [2.51, 2.52, 9.07], [3.77, 2.52, 9.97], [3.78, 3.77, 10.85], [2.52, 3.77, 11.74], [2.52, 2.52, 12.63], [3.77, 2.52, 13.52], [3.77, 3.77, 14.41], [2.52, 3.77, 15.3], [2.52, 2.52, 16.18], [3.77, 2.52, 17.07], [3.77, 3.76, 17.96], [2.51, 3.73, 18.84], [2.51, 2.47, 19.8], [3.83, 2.53, 20.65], [4.09, 3.78, 21.42], [2.27, 3.78, 7.22], [3.67, 3.77, 7.98], [2.66, 6.29, 8.23], [2.51, 5.03, 9.07], [3.77, 5.03, 9.97], [3.78, 6.29, 10.85], [2.52, 6.29, 11.74], [2.52, 5.03, 12.63], [3.77, 5.03, 13.52], [3.77, 6.29, 14.41], [2.52, 6.29, 15.3], [2.52, 5.03, 16.18], [3.77, 5.03, 17.07], [3.77, 6.29, 17.96], [2.51, 6.26, 18.81], [2.52, 4.93, 19.7], [3.74, 5.0, 20.61], [3.24, 6.28, 21.3], [2.27, 6.29, 7.22], [3.67, 6.29, 7.98], [2.66, 8.81, 8.23], [2.51, 7.55, 9.07], [3.77, 7.55, 9.97], [-1.26, 6.29, 10.85], [2.52, 8.81, 11.74], [2.52, 7.55, 12.63], [-1.26, 5.03, 13.52], [-1.26, 6.29, 14.41], [2.52, 8.81, 15.3], [2.52, 7.55, 16.18], [-1.26, 5.03, 17.07], [-1.25, 6.29, 17.96], [2.52, 8.82, 18.79], [2.52, 7.54, 19.61], [3.68, 7.55, 20.63], [3.23, 8.82, 21.35], [2.27, 8.81, 7.22], [-1.36, 6.29, 7.98], [2.66, 11.32, 8.23], [2.51, 10.07, 9.07], [-1.26, 7.55, 9.97], [-1.26, 8.81, 10.85], [2.52, 11.32, 11.74], [2.52, 10.07, 12.63], [-1.26, 7.55, 13.52], [-1.26, 8.81, 14.41], [2.52, 11.32, 15.3], [2.52, 10.07, 16.18], [-1.26, 7.55, 17.07], [-1.24, 8.82, 17.96], [2.52, 11.35, 18.8], [2.53, 10.1, 19.63], [-1.34, 7.57, 20.63], [-1.69, 8.84, 21.44], [2.27, 11.33, 7.22], [-1.36, 8.8, 7.98], [4.25, 4.34, 40.78], [3.34, 7.42, 40.61], [0.91, 5.89, 40.45], [2.52, 11.77, 40.16], [2.02, 6.92, 39.7], [0.04, 10.49, 39.4], [0.3, 3.73, 39.55], [-1.26, 7.15, 39.66], [4.3, 3.18, 39.6], [1.1, 8.35, 39.35], [2.73, 2.84, 38.9], [0.29, 1.39, 38.43], [2.64, 6.27, 38.23], [-0.59, 6.19, 37.59], [-0.78, 9.28, 37.36], [1.77, 10.44, 37.57], [0.59, 3.72, 36.99], [2.84, 11.27, 36.54], [3.33, 4.73, 36.51], [1.38, 8.14, 36.53], [1.83, 1.64, 36.36], [-0.15, 5.13, 36.35], [4.54, 2.58, 35.94], [3.51, 7.17, 35.41], [1.0, 5.91, 35.38], [-1.75, 7.78, 35.23], [0.13, 10.44, 34.53], [2.41, 3.5, 34.35], [-0.1, 2.25, 34.37], [1.32, 8.06, 33.82], [1.04, 3.06, 33.41], [-0.95, 6.56, 33.32], [4.59, 2.49, 33.31], [2.58, 5.97, 33.3], [0.59, 9.48, 33.21], [0.31, 4.47, 32.8], [-0.78, 9.03, 32.27], [1.73, 10.29, 32.24], [1.5, 2.09, 32.09], [3.38, 4.75, 31.39], [3.15, 7.88, 31.21], [0.63, 6.62, 31.23], [4.57, 2.37, 30.68], [1.78, 7.43, 30.27], [-0.22, 10.94, 30.18], [0.29, 4.35, 30.17], [-1.71, 7.83, 30.16], [3.84, 3.79, 30.07], [1.04, 8.85, 29.66], [2.47, 3.34, 29.13], [-0.05, 2.08, 29.1], [2.23, 6.47, 28.95], [-0.92, 6.61, 28.25], [-1.13, 9.68, 28.03], [1.32, 11.04, 28.1], [0.31, 4.22, 27.49], [2.49, 11.82, 27.14], [3.06, 5.23, 27.15], [1.06, 8.76, 27.05], [1.56, 2.12, 26.95], [-0.45, 5.64, 26.96], [4.33, 3.23, 26.58], [3.2, 7.69, 26.03], [0.64, 6.52, 25.97], [2.77, 10.83, 25.8], [-0.38, 10.63, 25.07], [2.11, 3.78, 24.73], [-0.49, 2.83, 24.51], [1.11, 8.68, 24.11], [0.8, 3.57, 23.59], [-1.34, 6.89, 24.1], [4.38, 3.0, 24.12], [2.33, 6.3, 24.07], [0.12, 9.99, 23.6], [0.22, 5.16, 23.47], [-1.15, 8.88, 22.75], [1.27, 11.13, 22.78], [1.21, 1.42, 22.79]], "relaxed_positions_A": [[0.15, 1.26, 8.23], [5.03, 2.52, 9.07], [-1.26, 10.07, 9.97], [1.26, 1.26, 10.85], [-0.0, 1.26, 11.74], [0.0, 0.0, 12.63], [-1.26, 10.07, 13.52], [1.26, 1.26, 14.41], [0.0, 1.26, 15.3], [0.0, 0.0, 16.18], [-1.26, 10.07, 17.07], [1.26, 1.26, 17.98], [-0.01, 1.28, 18.84], [-0.01, 0.01, 19.67], [-1.35, 10.09, 20.64], [0.75, 1.26, 21.49], [-0.25, 1.26, 7.22], [1.15, 1.26, 7.98], [0.15, 3.78, 8.23], [-0.01, 2.52, 9.07], [1.26, 2.52, 9.97], [1.26, 3.77, 10.85], [-0.0, 3.77, 11.74], [0.0, 2.52, 12.63], [1.26, 2.52, 13.52], [1.26, 3.77, 14.41], [0.0, 3.77, 15.3], [0.0, 2.52, 16.18], [1.26, 2.52, 17.07], [1.25, 3.77, 17.97], [-0.0, 3.8, 18.87], [-0.02, 2.58, 19.74], [1.18, 2.54, 20.73], [1.18, 3.75, 21.63], [-0.25, 3.78, 7.22], [1.15, 3.77, 7.98], [0.15, 6.29, 8.23], [-0.01, 5.03, 9.07], [1.26, 5.03, 9.97], [1.26, 6.29, 10.85], [-0.0, 6.29, 11.74], [0.0, 5.03, 12.63], [1.26, 5.03, 13.52], [1.26, 6.29, 14.41], [0.0, 6.29, 15.3], [0.0, 5.03, 16.18], [1.26, 5.03, 17.07], [1.25, 6.28, 17.97], [0.01, 6.29, 18.91], [-0.0, 5.05, 19.84], [1.31, 4.98, 20.74], [1.84, 6.27, 21.37], [-0.25, 6.29, 7.22], [1.15, 6.29, 7.98], [0.15, 8.81, 8.23], [-0.01, 7.55, 9.07], [1.26, 7.55, 9.97], [1.26, 8.81, 10.85], [-0.0, 8.81, 11.74], [0.0, 7.55, 12.63], [1.26, 7.55, 13.52], [1.26, 8.81, 14.41], [0.0, 8.81, 15.3], [0.0, 7.55, 16.18], [1.26, 7.55, 17.07], [1.25, 8.81, 17.96], [0.01, 8.81, 18.91], [0.01, 7.55, 19.85], [1.36, 7.54, 20.66], [1.84, 8.81, 21.32], [-0.25, 8.81, 7.22], [1.15, 8.8, 7.98], [0.15, 11.32, 8.23], [-0.01, 10.07, 9.07], [1.26, 10.07, 9.97], [1.26, 11.32, 10.85], [-0.0, 11.32, 11.74], [0.0, 10.07, 12.63], [1.26, 10.07, 13.52], [1.26, 11.32, 14.41], [0.0, 11.32, 15.3], [0.0, 10.07, 16.18], [1.26, 10.07, 17.07], [1.25, 11.33, 17.96], [-0.0, 11.32, 18.91], [0.0, 10.07, 19.84], [1.36, 10.08, 20.64], [1.73, 11.31, 21.47], [2.27, 1.26, 7.22], [1.15, 11.32, 7.98], [2.66, 3.78, 8.23], [2.51, 2.52, 9.07], [3.77, 2.52, 9.97], [3.78, 3.77, 10.85], [2.52, 3.77, 11.74], [2.52, 2.52, 12.63], [3.77, 2.52, 13.52], [3.77, 3.77, 14.41], [2.52, 3.77, 15.3], [2.52, 2.52, 16.18], [3.77, 2.52, 17.07], [3.77, 3.77, 17.96], [2.51, 3.73, 18.86], [2.51, 2.49, 19.83], [3.84, 2.52, 20.67], [4.15, 3.78, 21.45], [2.27, 3.78, 7.22], [3.67, 3.77, 7.98], [2.66, 6.29, 8.23], [2.51, 5.03, 9.07], [3.77, 5.03, 9.97], [3.78, 6.29, 10.85], [2.52, 6.29, 11.74], [2.52, 5.03, 12.63], [3.77, 5.03, 13.52], [3.77, 6.29, 14.41], [2.52, 6.29, 15.3], [2.52, 5.03, 16.18], [3.77, 5.03, 17.07], [3.78, 6.29, 17.96], [2.52, 6.26, 18.82], [2.52, 4.93, 19.72], [3.76, 5.01, 20.63], [3.26, 6.28, 21.3], [2.27, 6.29, 7.22], [3.67, 6.29, 7.98], [2.66, 8.81, 8.23], [2.51, 7.55, 9.07], [3.77, 7.55, 9.97], [-1.26, 6.29, 10.85], [2.52, 8.81, 11.74], [2.52, 7.55, 12.63], [-1.26, 5.03, 13.52], [-1.26, 6.29, 14.41], [2.52, 8.81, 15.3], [2.52, 7.55, 16.18], [-1.26, 5.03, 17.07], [-1.24, 6.3, 17.96], [2.52, 8.81, 18.79], [2.52, 7.54, 19.61], [3.7, 7.55, 20.63], [3.22, 8.82, 21.32], [2.27, 8.81, 7.22], [-1.36, 6.29, 7.98], [2.66, 11.32, 8.23], [2.51, 10.07, 9.07], [-1.26, 7.55, 9.97], [-1.26, 8.81, 10.85], [2.52, 11.32, 11.74], [2.52, 10.07, 12.63], [-1.26, 7.55, 13.52], [-1.26, 8.81, 14.41], [2.52, 11.32, 15.3], [2.52, 10.07, 16.18], [-1.26, 7.55, 17.07], [-1.24, 8.81, 17.96], [2.52, 11.34, 18.79], [2.53, 10.1, 19.62], [-1.33, 7.57, 20.64], [-1.64, 8.85, 21.45], [2.27, 11.33, 7.22], [-1.36, 8.8, 7.98], [3.98, 4.66, 40.77], [3.07, 7.74, 40.6], [0.64, 6.21, 40.44], [2.25, 12.09, 40.15], [1.75, 7.24, 39.69], [-0.23, 10.81, 39.39], [0.03, 4.05, 39.54], [-1.53, 7.47, 39.65], [4.03, 3.5, 39.59], [0.83, 8.67, 39.34], [2.46, 3.16, 38.89], [0.02, 1.71, 38.42], [2.37, 6.59, 38.22], [-0.86, 6.51, 37.58], [-1.05, 9.6, 37.35], [1.49, 10.76, 37.56], [0.32, 4.04, 36.98], [2.57, 11.59, 36.53], [3.06, 5.05, 36.5], [1.11, 8.46, 36.52], [1.56, 1.96, 36.35], [-0.42, 5.45, 36.34], [4.26, 2.9, 35.93], [3.24, 7.49, 35.4], [0.73, 6.23, 35.37], [-2.02, 8.1, 35.22], [-0.14, 10.76, 34.52], [2.14, 3.82, 34.34], [-0.37, 2.57, 34.36], [1.05, 8.38, 33.81], [0.77, 3.38, 33.4], [-1.22, 6.88, 33.31], [4.32, 2.81, 33.3], [2.31, 6.29, 33.29], [0.32, 9.8, 33.2], [0.04, 4.79, 32.79], [-1.05, 9.35, 32.26], [1.46, 10.61, 32.23], [1.23, 2.41, 32.08], [3.11, 5.07, 31.38], [2.88, 8.2, 31.2], [0.36, 6.94, 31.22], [4.3, 2.69, 30.66], [1.51, 7.75, 30.26], [-0.49, 11.26, 30.17], [0.02, 4.67, 30.16], [-1.99, 8.15, 30.15], [3.57, 4.11, 30.06], [0.77, 9.17, 29.65], [2.2, 3.66, 29.11], [-0.32, 2.4, 29.09], [1.96, 6.78, 28.94], [-1.19, 6.93, 28.24], [-1.46, 10.03, 28.14], [1.02, 11.35, 28.02], [0.02, 4.51, 27.53], [2.23, 12.18, 27.16], [2.7, 5.54, 27.08], [0.64, 9.09, 26.91], [1.26, 2.46, 26.87], [-0.75, 5.92, 26.97], [4.1, 3.59, 26.55], [2.89, 7.95, 26.07], [0.35, 6.75, 25.98], [2.75, 11.27, 25.83], [-0.3, 11.06, 25.14], [1.74, 4.16, 24.76], [-0.77, 3.07, 24.37], [0.9, 8.89, 24.28], [0.45, 3.95, 23.51], [-1.73, 7.17, 24.13], [3.89, 3.25, 24.04], [1.98, 6.63, 24.03], [-0.03, 10.25, 23.67], [-0.14, 5.51, 23.38], [-0.99, 8.84, 22.67], [1.35, 11.17, 22.83], [1.2, 1.28, 22.81]], "largest_force_eV_per_A": 0.213}, "notes_on_the_results": {"warnings": ["Alone, the slab of C has states deep in its gap, as a face that isn't fully reconstructed does. Its bare levels, the dipole and the work may therefore be far from a real surface's, and so may the line-up where the crystals hardly bond.", "The joined cell has rearranged, moving an atom of O in Sr₃V₂O₈ by 1.7 Å, and another search could end elsewhere.", "The comparison with measurements was made on an earlier build than this pair's runs, and wasn't repeated on theirs."], "why_null": "Values of bare_ionisation_energy_eV, bare_electron_affinity_eV, work_of_separation_J_per_m2, interface_dipole_eV, other_endings, valence_offset_eV, conduction_offset_eV and alignment that aren't known to be sound are left out."}, "run_times": ["structure search with the learned potential PET-MAD and D3 (240 atoms): 1,181 s on 16 vCPUs (AMD EPYC).", "r²SCAN+rVV10 potentials and edges of a bulk crystal in our DFT code, 2 runs (2 to 13 atoms): 7 to 11 s each on 16 vCPUs (AMD EPYC).", "HSE06 band edges of a bulk crystal in our DFT code, 2 runs (2 to 13 atoms): 4 to 22 s each on 16 vCPUs (AMD EPYC).", "r²SCAN+rVV10 relaxation of a slab in our DFT code, 5 runs (78 to 240 atoms): 94 to 2,267 s each on 16 vCPUs (Intel Xeon).", "r²SCAN+rVV10 single point of a slab in our DFT code, 3 runs (78 to 240 atoms): 38 to 223 s each on 16 vCPUs (Intel Xeon).", "structure search with the learned potential PET-MAD and D3 (240 atoms): 809 s on 16 vCPUs (Intel Xeon).", "r²SCAN+rVV10 single point of a slab in our DFT code, 2 runs (240 atoms): 102 to 277 s each on 16 vCPUs (AMD EPYC, Intel Xeon).", "r²SCAN+rVV10 single point of a slab in our DFT code, 4 runs (78 to 162 atoms): 39 to 59 s each on 8 vCPUs (AMD EPYC).", "potentials and band edges of a bulk crystal in our DFT code, in r²SCAN+rVV10, 2 runs (2 to 13 atoms): 4 to 11 s each on 16 vCPUs (Intel Xeon).", "r²SCAN+rVV10 relaxation of a slab in our DFT code (240 atoms): 1,014 s on 32 vCPUs (Intel Xeon).", "r²SCAN+rVV10 relaxation of a slab in our DFT code, 2 runs (78 to 162 atoms): 48 to 318 s each on 16 vCPUs (AMD EPYC, Intel Xeon).", "HSE06 band edges of C, at listed points and over the zone, in our DFT code (2 atoms): 6 s on 16 vCPUs (AMD EPYC).", "HSE06 band edges of Sr₃V₂O₈, at listed points and over the zone, in our DFT code (13 atoms): 18 s on 16 vCPUs (AMD EPYC)."]}